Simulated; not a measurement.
{"formula": "CaAu(SeO3)2", "space_group": "C2/c", "property": "orbital make-up of the electronic states", "method": {"name": "r²SCAN, with Löwdin's projections of the states", "program": "our DFT code", "known_error": "In our tests on 61 crystals, our DFT code and VASP agreed within 0.05 eV on a centre and 1 point on a share nine times in ten, but another choice of orbitals often changes a share by 10 to 60% of itself, and typically moves a centre by 0.1 eV, or by 0.3 for an early metal's d and 0.7 for a metal's p."}, "notes": ["Our DFT code projects the states on free atoms' orbitals, made orthogonal by Löwdin's method, and our own script averages over energy, so counts and shares are approximate.", "A shell's centre is the mean energy of the middle 80% of its filled states, over all its element's atoms, and its marks are the means around their 10% and 90% points. Its count includes its share of the bonds, so a formally empty shell has one too.", "What a shell has below the lowest energy that is counted, as in the 2s bands of N, O and F, is left out, so its count can be short.", "Energies are from the valence-band top, and states are counted down to −12 eV. A shell may have gaps between its marks, so its centre is a mean and needn't be a level. Weight in a distant band can pull a mark far out, and the centre too.", "The shares of the highest filled and the lowest empty state are means over any states that are degenerate with them. Those within 0.3 eV can differ, since a flatter band nearby can outweigh that state.", "The rest of the states lies in shells that aren't named, such as most elements' outer s, or in no orbital, as between the atoms. Most metals' empty p shells aren't projected on, so their neighbours' counts and shares take in part of that weight.", "The empty d shell of Ca is projected on for the shares, and not for the counts.", "The d shell of Ca is wide enough to take in part of the neighbours' states, so its weight in the filled states can be too high.", "These states are calculated without spin–orbit coupling, which would split Au 5d and Se 4p.", "The remaining notes are on the crystal's structure and ground state.", "r²SCAN can choose the wrong magnetic order, or give one to a crystal that really has none."], "caution": "The crystal's structure or ground state is in some doubt; see the notes after the results.", "values": {"filled_shells": {"Au 5d": {"electrons_per_atom": 9.2, "centre_eV": -3.56, "lower_mark_eV": -6.1, "upper_mark_eV": -1.6}, "Se 4p": {"electrons_per_atom": 2.1, "centre_eV": -5.92, "lower_mark_eV": -7.5, "upper_mark_eV": -2.2}, "O 2p": {"electrons_per_atom": 4.9, "centre_eV": -3.87, "lower_mark_eV": -7.0, "upper_mark_eV": -1.7}}, "shares_within_0.3_eV_of_the_valence_band_top_percent": {"O 2p": 53, "Au 5d": 40, "Ca 3d": 1, "Se 4p": 1, "the rest": 5}, "shares_within_0.3_eV_of_the_conduction_band_bottom_percent": {"Au 5d": 48, "O 2p": 44, "Se 4p": 1, "Ca 3d": 1, "the rest": 6}, "shares_of_the_highest_filled_state_percent": {"O 2p": 54, "Au 5d": 40, "Ca 3d": 1, "Se 4p": 1, "the rest": 5}, "shares_of_the_lowest_empty_state_percent": {"Au 5d": 49, "O 2p": 42, "Se 4p": 2, "Ca 3d": 1, "the rest": 6}}, "structure": {"cell": {"a": 7.767, "b": 5.279, "c": 14.977, "beta": 87.44}, "sites": [["Ca", "4e", 0, 0.0725, 0.25], ["Au", "4a", 0, 0, 0], ["Se", "8f", 0.134, 0.5024, 0.3916], ["O", "8f", 0.042, 0.2987, 0.0977], ["O", "8f", 0.0313, 0.2101, 0.878], ["O", "8f", 0.2007, 0.4333, 0.2873]], "relaxed_in": "r²SCAN", "starting_structure": "a guess, made by putting other elements into a known structure and scaling its cell"}, "ground_state": {"method": "r²SCAN", "program": "our DFT code", "energy_above_hull_meV_per_atom": 88, "magnetic_order": "antiferromagnetic"}, "notes_on_the_results": {"notes": ["The remaining notes are on the crystal's structure and ground state.", "Without a U, the gap in r²SCAN of a compound with moments on an open d shell can be several times too narrow."]}, "run_times": {"this_property": ["Our DFT code, r²SCAN single point with density of states, 2 runs (40 atoms, 54 k-points, 336-point k-mesh for the density of states, spin-polarised): 6.7 to 7.2 min each on 16 vCPUs (AMD EPYC).", "Of these, the runs added for the analysis of the shells (methods run: r²SCAN) used 1.8 vCPU-hours.", "Of these, the runs added for the analysis of the band edges (methods run: r²SCAN) used 1.9 vCPU-hours.", "A calculation may also rest on runs that weren't added for it."]}}